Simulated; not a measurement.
{"reaction": "Pt(acac)2 + CH3 → Pt(CH3C(O)CHC(CH2)O)(acac) + CH4", "what": "Abstraction in the gas: CH3 takes H from C.", "abbreviations": {"acac": "acetylacetonate, C5H7O2"}, "about": "One reaction of two uncharged molecules in the gas. The first is a precursor for atomic layer or chemical vapour deposition, a fragment of one or the product of its earlier exchanges, and the other a co-reactant, etchant, by-product or radical that it may meet. Such reactions run where doses overlap, and are only analogues of those on a surface. The reaction was listed by rule, so the same pair may react faster in another way, and its molecules may never have been made. Each is taken as a monomer, though some, such as BH3 and many of Al's, dimerise. Formulas show which atoms are joined, and no multiple bonds.", "method": {"program": "PySCF 2.15.1, in Gaussian basis sets with density fitting. Elements beyond Kr have scalar-relativistic core potentials, and lighter ones no relativity.", "search": "The learned potential OrbMol-v2 searched each molecule's shapes, conformers and spins. It sought the path from random guesses with the bonds half made, and by drawing the free molecules together, and followed each saddle down on both sides. Isomers of one complex are taken to interconvert freely.", "structures": "The lowest few forms of each molecule and the lowest path's saddles were relaxed in ωB97X-D3(BJ), in def2-TZVP with def2-SVP on C and H. So were that path's intermediates, and the reactants' complex and the deepest one where the potential binds them by over 34 kJ/mol, in one whole spin. That functional also gave the harmonic vibrations (by finite differences), the dipoles, the Mayer bond orders and the Hirshfeld charges, whose free atoms are spherical, spin-restricted Hartree–Fock ones.", "energies": "Single points on those structures in def2-TZVPD, with no counterpoise correction. ωB97M-V is the main method, and each molecule has the spin that is lowest in it. Open shells are unrestricted, and so is a singlet saddle, pair's complex or molecule with a partly filled d shell, where ωB97X-D3(BJ) finds that lower. Those states were tested for stability only in that functional, from which the others start. The d⁰ molecules of Cr, Ru and Os were tested too, unless a doubt says otherwise, but are taken as open shells only where all four functionals prefer that by 8 kJ/mol or more, since exact exchange favours it. Other singlet molecules are restricted and untested. r²SCAN has no exact exchange, and usually puts barriers too low. Spin–orbit coupling is left out, but for the levels of free O, OH and halogen atoms, which are from separate first-order PBE0 runs in our DFT code.", "thermal_terms": "Ideal gases at 1 bar, of rigid rotors with unscaled harmonic vibrations, each in one conformer. The entropy of modes under about 100 cm⁻¹ is damped by Grimme's formula. All the methods share these terms.", "rates": "Transition-state theory from the free reactants over each saddle, with Eckart's tunnelling. That is in series with their meeting, as hard spheres 5 Å across, and with the products' parting, by detailed balance with such a meeting (or for a single product, with its falling apart at kT/h). They're forward rates, in the limit of high pressure, with any complex in a steady state. An error of 10 kJ/mol changes one eightfold at 300 °C. The shared entropies' error can be tenfold too, and isn't in the spread."}, "known_errors": ["Against measurements on small molecules, ωB97M-V missed three of our five marks. Its reaction enthalpies are off by 7 kJ/mol on average (8%) in 27 cases with no transition metal, which passed, and by 20 (24%) in 14 with one, which missed. Its 16 rates of abstraction are off threefold on average, which passed. Its 12 other rates are off twentyfold, and their changes between like cases by 106%, which missed. The worst are its only two of transition metals: Ti(NMe2)4 with NH3 is ten million times too slow, for no known reason, and Fe(CO)4 with H2, which changes spin, 20,000 times too fast. Its 20 activation energies are off by 7 kJ/mol (42%), which missed. In that order CCSD(T), which lacks that Ti case, is off by 6%, 16%, elevenfold, eightfold and 21%. Four more cases have no calculated rate. Nearly all the rates are of silanes and germanes, and none is of Mo, W, Ru, Rh or Ir, nor of an exchange between centres, a silylation, an addition to an oxo or a transfer of O.", "In 47 random cases with a rate, most of them small, a separate search from other random starts gave one over ten times higher in 1 (2%), by 300,000 times, and over ten times lower in 2.", "DFT refines only the potential's lowest saddle for a stage, unless that fails. "], "molecules": {"Pt(acac)2": {"spin": "singlet", "reacting_bonds": ["C–H 1.10 Å, order 0.96"], "charges_e": ["Pt +0.34", "C -0.11"], "dipole_D": 0.0, "symmetry_number": 4}, "CH3": {"spin": "doublet", "dipole_D": 0.0, "symmetry_number": 6}, "Pt(CH3C(O)CHC(CH2)O)(acac)": {"spin": "doublet", "charges_e": ["Pt +0.34"], "dipole_D": 0.32, "symmetry_number": 1}, "CH4": {"spin": "singlet", "reacting_bonds": ["C–H 1.10 Å, order 1.00"], "dipole_D": 0.0, "symmetry_number": 12}}, "reaction_enthalpy_at_298_K_kJ_mol": {"ωB97M-V": -43.4, "PW6B95-D3(BJ)": -52.6, "PBE0-D3(BJ)": -48.1, "r²SCAN-D4": -51.3, "range": "9.2 kJ/mol, 19% of their mean size", "signs": "agree"}, "of_which_zero_point_kJ_mol": 4.7, "reaction_entropy_at_298_K_J_mol_K": -0.8, "ωB97M-V_reaction_free_energy_at_1_bar_kJ_mol": {"100 °C": -43.3, "200 °C": -43.3, "300 °C": -43.4, "400 °C": -43.4}, "paths": [{"whole_spin": "doublet", "tries": 336, "path": "The lowest found. A lower one may exist.", "stages": [{"saddle_between": "the reactants' complex and the products' complex, by descents on the potential, whose saddle is like this one", "imaginary_mode_cm-1": "1650i", "enthalpy_over_the_free_reactants_at_298_K_kJ_mol": {"ωB97M-V": 39.9, "PW6B95-D3(BJ)": 28.3, "PBE0-D3(BJ)": 22.9, "r²SCAN-D4": 20.9, "range": "19.0 kJ/mol, 68% of their mean size", "signs": "agree"}, "of_which_zero_point_kJ_mol": -2.5, "entropy_at_298_K_J_mol_K": -121.2, "parting": ["C–H 1.29 Å, order 0.56"], "forming": ["C–H 1.40 Å, order 0.49"], "charge_on_the_first_reactants_atoms_e": -0.03, "spin_on_them": 0.46, "structure_Å": "Pt 0.00 0.00 0.00; C 1.48 3.97 0.39; H 0.50 4.48 0.47; H 2.16 4.58 -0.22; H 1.88 3.88 1.41; C 1.26 2.59 -0.18; O 0.48 1.86 0.51; C 1.90 2.23 -1.38; H 2.54 2.98 -1.85; C 1.79 0.99 -2.04; C 2.55 0.76 -3.32; H 3.14 1.64 -3.62; H 1.83 0.51 -4.12; H 3.22 -0.10 -3.19; O 1.10 -0.01 -1.66; C -1.49 -3.97 -0.40; H -0.52 -4.48 -0.49; H -2.17 -4.57 0.21; H -1.90 -3.87 -1.42; C -1.27 -2.59 0.18; O -0.48 -1.86 -0.51; C -1.91 -2.23 1.37; H -2.55 -2.98 1.83; C -1.80 -0.99 2.03; C -2.49 -0.81 3.33; H -3.30 -1.51 3.54; H -1.58 -1.08 4.21; H -2.74 0.24 3.55; O -1.10 0.01 1.66; C -0.55 -1.35 5.12; H -0.39 -2.43 5.00; H 0.26 -0.72 4.76; H -0.96 -1.06 6.10"}], "lowest_complexes_found": [{"what": "the reactants' complex", "enthalpy_over_the_free_reactants_at_298_K_kJ_mol": {"ωB97M-V": -5.4, "PW6B95-D3(BJ)": -5.6, "PBE0-D3(BJ)": -5.6, "r²SCAN-D4": -5.0, "range": "0.6 kJ/mol, of values near zero", "signs": "agree"}, "entropy_at_298_K_J_mol_K": -76.3, "parting": ["C–H 1.10 Å, order 0.95"], "forming": ["C–H 3.60 Å, order 0.00"], "charge_on_the_first_reactants_atoms_e": 0.02, "spin_on_them": 0.02}]}], "rates": {"°C": [100, 200, 300, 400], "log10_rate_constant_cm3_per_molecule_and_s": {"ωB97M-V": [-17.6, -16.6, -16.0, -15.4], "PW6B95-D3(BJ)": [-16.0, -15.4, -14.9, -14.5], "PBE0-D3(BJ)": [-15.3, -14.8, -14.4, -14.1], "r²SCAN-D4": [-15.0, -14.6, -14.2, -14.0], "range": [2.6, 2.0, 1.8, 1.4]}, "ωB97M-V_log10_chance_per_collision": [-8.3, -7.5, -6.8, -6.3], "ωB97M-V_limited_at_300_°C_by": "a saddle", "ωB97M-V_tunnelling_factor_at_the_highest_saddle": [7.4, 3.2, 2.2, 1.8]}, "run_times": ["search over shapes, conformers and spins, with the learned potential OrbMol-v2, 2 runs (28 to 29 atoms): 145 to 207 s each on 16 vCPUs (AMD EPYC).", "ωB97X-D3(BJ) relaxations and vibrations, and single points in four functionals, in PySCF, 2 runs (28 to 29 atoms): 3,255 to 6,389 s each on 16 vCPUs (AMD EPYC).", "search over shapes, conformers and spins, with the learned potential OrbMol-v2, 2 runs (4 to 5 atoms): 9 to 13 s each on 4 vCPUs (AMD EPYC, Intel Xeon).", "ωB97X-D3(BJ) relaxations and vibrations, and single points in four functionals, in PySCF, 2 runs (4 to 5 atoms): 15 to 17 s each on 4 vCPUs (AMD EPYC).", "search for a reaction's path, with the learned potential OrbMol-v2, 2 runs (33 atoms): 875 to 2,210 s each on 16 vCPUs (AMD EPYC).", "ωB97X-D3(BJ) saddle search and vibrations, and single points in four functionals, in PySCF (33 atoms): 8,094 s on 16 vCPUs (AMD EPYC).", "ωB97X-D3(BJ) relaxation of a complex, its vibrations, and single points in four functionals, in PySCF (33 atoms): 9,021 s on 16 vCPUs (AMD EPYC)."]}